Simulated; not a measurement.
{"title": "Ar dissolved in Mo, between its sites and at its vacancies", "series": ["Ar in elemental metals, at vacancies", "Ar in elemental metals, between the sites", "Light impurities in Mo, at vacancies", "Light impurities in Mo, between the sites"], "method": "Plane-wave PAW DFT in VASP 6.6.1, in a neutral periodic cell of the ideal crystal, of fixed size, with no spin–orbit coupling. The supercells have no spin, though PBEsol tested the guest's main structures for a moment. The learned potentials PET-OMat-S 1.0 and PET-MAD-S 1.6 proposed structures and shaped the optimiser's steps, and give none of the values. r²SCAN relaxed them with quicker settings: a coarse 2×2×2 k-mesh, a smearing of 0.2 eV, a cutoff of 400 eV, and softer PAW datasets, some with fewer semicore shells. Those also gave the guest's force constants, by central differences with the host held still. Its final energies are single points at 500 eV, with the recommended or harder datasets, on a 5×5×5 mesh in the coarse mesh's density (Harris's energy), extrapolated from a smearing of 0.1 eV to none. For those each structure was given any symmetry that it had within 0.1 Å, and stretched to those datasets' lattice, which was relaxed at 800 eV. r²SCAN+rVV10, PBEsol and RPBE gave single points at those structures on the coarse mesh, stretched to each one's own lattice (for r²SCAN+rVV10 only to first order, by the pressure), and take r²SCAN's correction for the mesh and its force constants. Each relaxed its own gases and elements.", "search": "Each potential relaxed the guest from starts all over the crystal and within 2.8 Å of each vacancy, and shook the lowest forms. r²SCAN screened the unlike low ones by single points, and relaxed the likeliest. A lower form can be missed, and the guest meets no other defect or guest. Twenty random cases were searched again, harder and from another seed but with the same potentials. They gave no lower interstitial, and one trap that was 0.04 eV lower. ", "definitions": "A solution energy is that of putting one guest atom in the crystal, in the lowest form found, and is positive where that costs energy. It's static unless it has the zero-point energies, of the guest and the gas alone. At a vacancy the guest may take the empty site or lie beside it, and the removed atom joins the host. A binding energy is that gained when an interstitial guest meets a vacancy that is already there. A solubility is the guests per host atom in equilibrium with 1 bar of each named gas, for an ideal gas and guests that don't meet. Above about −2 it only says how far the guest's activity must fall for the solution to be dilute, and any compound that the guest forms with the host would cap it. Values at a temperature count the guest's own harmonic vibrations and its equivalent places, but not the host's vibrations, expansion, melting or changes of phase, which can be worth a decade or two. A relaxation volume is the defect's swelling of the crystal at a fixed shape: the rise in the cell's pressure times its volume, over the bulk modulus for an even scaling of the perfect crystal. A free crystal's can differ much where the crystal is anisotropic or its atoms shift under pressure, and a small one even in sign. The strain energy is roughly what the even swelling would release, and hasn't been taken off.", "known_errors": "We found no sound measurement for this sort of guest and host, so these values are unchecked. In tests, a still finer mesh moved solution and binding energies by up to 0.07 eV (6%) in eight cases, harder datasets at 600 eV by up to 0.04 eV (1%) in six, and a self-consistent density moved five solution energies by up to 0.03 eV (1%). Seventeen metals' vacancies were within 3% of a second program's. The fine mesh's own correction can be 0.6 eV (20 to 60%), so the other methods, which borrow it, aren't wholly independent. The cell's size wasn't tested. Relaxation volumes come from the coarse mesh, and were up to 12% off for five interstitials, and probably about 20% for copper's vacancy, though one doubtful test gave 50%.", "host": {"name": "Mo", "structure": "body-centred cubic", "space_group": "Im-3m (229)", "r²SCAN lattice constants, Å": [3.156, 3.156, 3.156], "r²SCAN bulk modulus, under a uniform stretch with no relaxation, GPa": 270, "supercell": "108 sites, about 13 Å or more from their images"}, "forms": {"as an interstitial": {"solution energy, eV": {"from Ar gas": {"static": {"r²SCAN": 12.87, "r²SCAN+rVV10": 12.8, "PBEsol": 12.21, "RPBE": 12.87}, "with zero-point energies": {"r²SCAN": 12.94, "r²SCAN+rVV10": 12.87, "PBEsol": 12.28, "RPBE": 12.94}}}, "agreement": "r²SCAN, r²SCAN+rVV10, PBEsol and RPBE put the static solution energy from Ar gas from 12.21 to 12.87 eV, a spread of 5% of r²SCAN's value.", "log₁₀ of the solubility in this form": {"under Ar": {"100 °C": {"r²SCAN": -180.9, "r²SCAN+rVV10": -179.9, "PBEsol": -172.0, "RPBE": -180.9}, "400 °C": {"r²SCAN": -103.2, "r²SCAN+rVV10": -102.6, "PBEsol": -98.3, "RPBE": -103.2}, "800 °C": {"r²SCAN": -67.2, "r²SCAN+rVV10": -66.8, "PBEsol": -64.1, "RPBE": -67.2}}}, "r²SCAN's lowest form": {"form": "The guest lies 1.76 Å from the nearest site, which is one of Mo.", "guest's nearest atoms' distances, Å": {"Mo": [2.21, 2.21, 2.21, 2.21]}, "guest's Bader charge, e": -0.52, "guest's Bader volume, Å³": 12.0, "quanta of the guest's vibrations, meV": [38, 51, 51], "relaxation volume, Å³": 21.9, "strain energy of the fixed cell, eV": 0.24, "atoms around the guest (x y z from it, Å)": "Mo 0.00 -1.97 -1.01; Mo -1.97 0.00 1.01; Mo 0.00 1.97 -1.01; Mo 1.97 0.00 1.01; Mo 0.00 1.61 2.42; Mo 0.00 -1.61 2.42; Mo 1.61 0.00 -2.42; Mo -1.61 0.00 -2.42"}}, "at a vacancy": {"lone vacancy's formation energy, eV": {"r²SCAN": 3.09, "r²SCAN+rVV10": 3.22, "PBEsol": 2.96, "RPBE": 2.77}, "solution energy, with the making of the vacancy, eV": {"from Ar gas": {"static": {"r²SCAN": 8.48, "r²SCAN+rVV10": 8.35, "PBEsol": 7.76, "RPBE": 8.41}, "with zero-point energies": {"r²SCAN": 8.51, "r²SCAN+rVV10": 8.38, "PBEsol": 7.79, "RPBE": 8.44}}}, "binding energy, eV": {"static": {"r²SCAN": 7.48, "r²SCAN+rVV10": 7.67, "PBEsol": 7.41, "RPBE": 7.23}, "with zero-point energies": {"r²SCAN": 7.52, "r²SCAN+rVV10": 7.71, "PBEsol": 7.46, "RPBE": 7.27}}, "agreement": "r²SCAN, r²SCAN+rVV10, PBEsol and RPBE put the static binding energy from 7.23 to 7.67 eV, a spread of 6% of r²SCAN's value.", "log₁₀ of the vacancies per host atom that would trap half of the guests": {"100 °C": {"r²SCAN": -101.6, "r²SCAN+rVV10": -104.2, "PBEsol": -100.8, "RPBE": -98.3}, "400 °C": {"r²SCAN": -56.5, "r²SCAN+rVV10": -57.9, "PBEsol": -56.1, "RPBE": -54.7}, "800 °C": {"r²SCAN": -35.7, "r²SCAN+rVV10": -36.5, "PBEsol": -35.4, "RPBE": -34.5}}, "log₁₀ of the solubility in this form, with vacancies in equilibrium": {"under Ar": {"100 °C": {"r²SCAN": -121.0, "r²SCAN+rVV10": -119.3, "PBEsol": -111.2, "RPBE": -120.1}, "400 °C": {"r²SCAN": -69.8, "r²SCAN+rVV10": -68.8, "PBEsol": -64.4, "RPBE": -69.3}, "800 °C": {"r²SCAN": -46.0, "r²SCAN+rVV10": -45.4, "PBEsol": -42.6, "RPBE": -45.7}}}, "in r²SCAN": {"form": "The guest is on a site of Mo, 0.0 Å from its centre.", "guest's nearest atoms' distances, Å": {"Mo": [2.78, 2.78, 2.78, 2.78, 2.78, 2.78, 2.78, 2.78, 3.21, 3.21, 3.21, 3.21, 3.21, 3.21]}, "guest's Bader charge, e": -0.31, "guest's Bader volume, Å³": 14.3, "quanta of the guest's vibrations, meV": [17, 17, 17], "relaxation volume, Å³": 3.5, "strain energy of the fixed cell, eV": 0.01, "atoms around the guest (x y z from it, Å)": "Mo 1.60 -1.60 1.60; Mo -1.60 -1.60 -1.60; Mo -1.60 1.60 1.60; Mo -1.60 -1.60 1.60; Mo 1.60 1.60 -1.60; Mo 1.60 -1.60 -1.60; Mo 1.60 1.60 1.60; Mo -1.60 1.60 -1.60; Mo 0.00 -3.21 0.00; Mo 0.00 0.00 3.21; Mo -3.21 0.00 0.00; Mo 3.21 0.00 0.00; Mo 0.00 3.21 0.00; Mo 0.00 0.00 -3.21"}}}, "run_times": ["a perfect crystal, relaxed in r²SCAN in VASP, 3 runs (1 atoms): 62 to 124 s each on 32 vCPUs (AMD EPYC).", "a perfect crystal, relaxed in PBEsol in VASP, 2 runs (1 atoms): 40 to 48 s each on 32 vCPUs (AMD EPYC).", "a perfect crystal, relaxed in RPBE in VASP, 2 runs (1 atoms): 36 to 49 s each on 32 vCPUs (AMD EPYC).", "a perfect crystal, relaxed in r²SCAN+rVV10 in VASP, 2 runs (1 atoms): 50 to 160 s each on 32 vCPUs (AMD EPYC).", "a reference gas, relaxed in r²SCAN in VASP, with its vibrations (1 atoms): 55 s on 16 vCPUs (AMD EPYC).", "a reference gas, relaxed in PBEsol in VASP, with its vibrations (1 atoms): 25 s on 16 vCPUs (Intel Xeon).", "a reference gas, relaxed in RPBE in VASP, with its vibrations (1 atoms): 31 s on 16 vCPUs (AMD EPYC).", "a reference gas, relaxed in r²SCAN+rVV10 in VASP, with its vibrations (1 atoms): 80 s on 16 vCPUs (Intel Xeon).", "single points in r²SCAN and r²SCAN+rVV10 in VASP, with Bader charges by critic2, and r²SCAN's levels on the fine mesh, 5 runs (107 to 109 atoms): 3,968 to 9,388 s each on 32 vCPUs (AMD EPYC).", "a PBEsol single point in VASP, on the coarse mesh, 5 runs (107 to 109 atoms): 1,063 to 1,900 s each on 16 vCPUs (AMD EPYC).", "a RPBE single point in VASP, on the coarse mesh, 5 runs (107 to 109 atoms): 1,213 to 2,267 s each on 16 vCPUs (AMD EPYC, Intel Xeon).", "a search for forms and paths with the learned potential PET-OMat-S 1.0, which only proposes structures (109 atoms): 1,615 s on 8 vCPUs (AMD EPYC).", "a search for forms and paths with the learned potential PET-MAD-S 1.6, which only proposes structures (109 atoms): 868 s on 8 vCPUs (AMD EPYC).", "the choice of the next runs, with any further paths from the learned potential PET-OMat-S 1.0, 4 runs: 2 to 74 s each on 4 vCPUs (AMD EPYC, Intel Xeon).", "a r²SCAN single point in VASP, to screen a proposed structure, 10 runs (107 to 109 atoms): 980 to 1,894 s each on 16 vCPUs (AMD EPYC, Intel Xeon).", "a r²SCAN relaxation in VASP, with the guest's force constants, 3 runs (108 to 109 atoms): 4,073 to 12,376 s each on 32 vCPUs (AMD EPYC).", "a r²SCAN search for a saddle in VASP, with the guest's force constants and a descent to its ends, 2 runs (109 atoms): 8,465 to 16,177 s each on 32 vCPUs (AMD EPYC).", "PBEsol single points in VASP, with and without spin, 3 runs (108 to 109 atoms): 2,664 to 3,699 s each on 16 vCPUs (AMD EPYC, Intel Xeon).", "a search for single sites' forms with the learned potential PET-MAD-S 1.6, which only proposes structures (107 atoms): 190 s on 4 vCPUs (AMD EPYC).", "a search for single sites' forms with the learned potential PET-OMat-S 1.0, which only proposes structures (107 atoms): 145 s on 4 vCPUs (AMD EPYC).", "a r²SCAN relaxation in VASP (107 atoms): 2,595 s on 32 vCPUs (AMD EPYC).", "a search for the guest's forms at a vacancy with the learned potential PET-OMat-S 1.0, which only proposes structures (108 atoms): 94 s on 8 vCPUs (AMD EPYC).", "a search for the guest's forms at a vacancy with the learned potential PET-MAD-S 1.6, which only proposes structures (108 atoms): 147 s on 8 vCPUs (AMD EPYC)."]}